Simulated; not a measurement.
{"formula": "Zr6Pt2C", "space_group": "P2_1/c", "property": "plasma frequency and Fermi velocity", "method": {"name": "r²SCAN", "program": "The DFT code and BoltzTraP2 26.3.1", "known_error": "In our tests on 28 metals, its plasma frequencies missed the measured ones by 13% in the median and were mostly too high, most of all in the magnets Fe and FeSn, at 1.7 and 2.6 times the measured."}, "notes": ["BoltzTraP2 interpolated the bands from 3171 irreducible k-points. The sums over the Fermi surface are at 300 K, without spin–orbit coupling. The plasma frequency is Drude's, unscreened. All electrons are taken to have one mean free path λ, which isn't calculated. Correlations that make electrons heavier are left out."], "values": {"plasma_frequency_eV": 1.22, "rms_fermi_velocity_1e5_m_per_s": 1.37, "resistivity_times_mean_free_path_1e-16_ohm_m2": 49.2, "lowest_plasma_frequency_eV": 1.07, "highest_plasma_frequency_eV": 1.36, "resistivity_times_mean_free_path_along_best_axis_1e-16_ohm_m2": 44.0, "resistivity_times_mean_free_path_along_worst_axis_1e-16_ohm_m2": 57.8}, "structure": {"cell": {"a": 6.044, "b": 6.515, "c": 10.79, "beta": 122.03}, "sites": [["Zr", "4e", 0.1185, 0.0168, 0.2414], ["Zr", "4e", 0.2364, 0.6969, 0.0529], ["Zr", "4e", 0.3603, 0.1882, 0.0555], ["Pt", "4e", 0.3089, 0.0927, 0.7561], ["C", "2a", 0, 0, 0]], "relaxed_in": "r²SCAN", "starting_structure": "a guess, made by putting other elements into a known structure and scaling its cell"}, "ground_state": {"method": "r²SCAN", "program": "dft", "energy_above_hull_meV_per_atom": 60, "magnetic_order": "none"}, "notes_on_the_results": {"notes": ["The plasma frequency is 1.36 eV at 12° from [10−1], 1.22 along b and 1.07 at 24° from [101], with a root mean square of 1.22. On their own k-mesh, these sums have 0.61 states per eV and atom at the Fermi level.", "The resistivity times λ is 44.0 × 10⁻¹⁶ Ω m² at 10° from [10−1], 47.7 along b and 57.8 at 26° from [101], with a harmonic mean of 49.2."]}, "run_times": {"this_property": ["r²SCAN single point with band energies, 13 runs (18 atoms, 126 k-points): from 33 s (bands at 72 k-points) to 1.8 min (bands at 793 k-points) on 16 vCPUs, summing to 15 min.", "BoltzTraP2, band interpolation and Boltzmann transport, 4 runs (18 atoms, 12 bands): from 3 s (164 irreducible k-points) to 7 s (1,170 irreducible k-points) on 4 vCPUs (Intel Xeon), summing to 21 s.", "BoltzTraP2, band interpolation and Boltzmann transport (18 atoms, 12 bands, 3,171 irreducible k-points): 24 s on 32 vCPUs (AMD EPYC).", "Together these used 4.2 vCPU-hours."]}}